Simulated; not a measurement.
{"formula": "LaRuAl", "space_group": "Pnma", "property": "plasma frequency and Fermi velocity", "method": {"name": "r²SCAN", "program": "The DFT code and BoltzTraP2 26.3.1", "known_error": "In our tests on 28 metals, its plasma frequencies missed the measured ones by 13% in the median and were mostly too high, most of all in the magnets Fe and FeSn, at 1.7 and 2.6 times the measured."}, "notes": ["BoltzTraP2 interpolated the bands from 539 irreducible k-points. The sums over the Fermi surface are at 300 K, without spin–orbit coupling. The plasma frequency is Drude's, unscreened. All electrons are taken to have one mean free path λ, which isn't calculated. Correlations that make electrons heavier are left out."], "structure": {"cell": {"a": 7.262, "b": 4.173, "c": 16.303}, "sites": [["La", "4c", 0.0274, 0.25, 0.22], ["La", "4c", 0.1641, 0.25, 0.437], ["Ru", "4c", 0.2201, 0.25, 0.0677], ["Ru", "4c", 0.2683, 0.25, 0.8157], ["Al", "4c", 0.0002, 0.25, 0.9376], ["Al", "4c", 0.1505, 0.25, 0.6483]], "relaxed_in": "r²SCAN", "starting_structure": "a guess, made by putting other elements into another crystal's structure, and relaxing or resizing it with learned potentials"}, "values": {"plasma_frequency_eV": 2.16, "rms_fermi_velocity_1e5_m_per_s": 2.42, "resistivity_times_mean_free_path_1e-16_ohm_m2": 28.6, "lowest_plasma_frequency_eV": 1.85, "highest_plasma_frequency_eV": 2.64, "resistivity_times_mean_free_path_along_best_axis_1e-16_ohm_m2": 20.4, "resistivity_times_mean_free_path_along_worst_axis_1e-16_ohm_m2": 37.8}, "ground_state": {"method": "r²SCAN", "program": "dft", "energy_above_hull_meV_per_atom": 66, "magnetic_order": "none"}, "notes_on_the_results": {"notes": ["The plasma frequency is 2.64 eV along b, 1.91 along a and 1.85 along c, with a root mean square of 2.16. On their own k-mesh, these sums have 0.63 states per eV and atom at the Fermi level.", "The resistivity times λ is 20.4 × 10⁻¹⁶ Ω m² along b, 34.1 along a and 37.8 along c, with a harmonic mean of 28.6."]}, "run_times": {"this_property": ["r²SCAN single point with band energies, 7 runs (24 atoms, 100 k-points): from 23 s (bands at 42 k-points) to 2.6 min (bands at 320 k-points) on 16 vCPUs (Intel Xeon), summing to 9.8 min.", "BoltzTraP2, band interpolation and Boltzmann transport, 4 runs (24 atoms): from 3 s (10 bands, 42 irreducible k-points) to 4 s (11 bands, 539 irreducible k-points) on 4 vCPUs (Intel Xeon), summing to 13 s.", "Together these used 2.6 vCPU-hours."]}}